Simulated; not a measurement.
{"material": "F-43m AlSb(110) on Fd-3m La₂Hf₂O₇(110)", "family": "junctions of semiconductors and insulators", "design": {"substrate": "La2Hf2O7", "film": "AlSb", "fit": 1}, "method": "One abrupt interface between two stoichiometric slabs in vacuum, at 0 K, with the film strained to the substrate. Indices are on the axes of each space group's standard setting. Each crystal was relaxed beforehand in r²SCAN+rVV10 in VASP. The learned potential PET-MAD ranked its faces and endings, and with D3 chose the arrangement, and but for magnetic metals and some other magnets set the film's thinning and inner displacements and each slab's far face, which DFT holds as they are. r²SCAN+rVV10 in our DFT code (PAW, 480 eV, dipole correction) relaxed up to 6 Å on each side of the interface, and the same atoms of each slab alone, for up to three pairs of endings. The values are those of the pair with the highest work of separation less the cost of its two cuts, which is the potential's less what the bare slabs gain in DFT. Band edges are those of the unstrained bulk crystals in HSE06, plus any spin–orbit shift from r²SCAN in VASP, lined up by the atoms' potentials in each slab's middle, and followed to the interface along any field there.", "check_against_measurements": {"summary": "The valence offsets were compared with published measurements on 103 pairs, whatever face was measured, and the conduction offsets on 40, many of them derived from measured gaps. They were 0.91 and 0.93 eV off (root mean square). Half of the valence offsets were within 0.38 eV, but 19 missed by over 1 eV, and the worst by 3.9 eV. Sorted afterwards, those with a face that is said to be made neutral by a partly filled plane, or with a warning of a field, did no better than predicting no change, and those with a gap of over 6 eV were about 1.2 eV off. The work and the dipole are unchecked. About a fifth of the library was added after this comparison: most of its magnets, ordered alloys and semimetals, every crystal of over 24 atoms, and those with Pr, Nd or a noble gas.", "properties": {"valence offset": {"bar": "missed, with a mean error in a change of 0.92 eV, against a bar of 0.35 and 1.76 for predicting no change", "least_change_taken_as_resolved": "0.95 eV"}, "conduction offset": {"bar": "missed, with a mean error in a change of 0.70 eV, against a bar of 0.35 and 1.42 for predicting no change", "least_change_taken_as_resolved": "0.95 eV"}}}, "known_limit": "Our DFT code often warns that a k-mesh, which is shifted off Γ, lacks the crystal's symmetry. For 107 bulk crystals with that warning, the HSE06 gaps were within 0.1 eV of VASP's. Its effect on the slabs is untested.", "warnings": ["Nothing tests how far the two crystals would react in time, or whether this interface could be grown. Other faces, endings or oxygen contents can give very different values."], "caution": "Some of these results are doubtful; see the notes after them.", "substrate": {"formula": "La2Hf2O7", "space_group": "Fd-3m", "lattice_lengths_A": [10.736, 10.736, 10.736], "face": "(110)", "cells_in_the_ending": 1, "outer_planes_before_relaxing": "O₂, LaHf at 0.3 Å, O₂ at 0.7 Å, La₂Hf₂O₆ at 2.2 Å (the cut goes through a plane of O₄, and leaves it partly filled, with O₂)", "on_the_relaxed_bare_face": "each element's outermost atom lies at a depth of 0.0 Å for O, 0.2 Å for La and 0.3 Å for Hf", "hse06_gap_eV": 5.9, "r2scan_rvv10_gap_without_spin_orbit_coupling_eV": 4.76, "spin_orbit_coupling_included": true, "bare_ionisation_energy_eV": 6.66, "bare_electron_affinity_eV": 0.76}, "film": {"formula": "AlSb", "space_group": "F-43m", "lattice_lengths_A": [6.165, 6.165, 6.165], "face": "(110)", "cells_in_the_ending": 1, "outer_planes_before_relaxing": "AlSb, AlSb at 2.2 Å", "on_the_relaxed_bare_face": "each element's outermost atom lies at a depth of 0.0 Å for Sb and 0.8 Å for Al", "note": "The lattice lengths are the unstrained crystal's, and the bare levels the strained film's.", "hse06_gap_eV": 1.55, "r2scan_rvv10_gap_without_spin_orbit_coupling_eV": 1.45, "spin_orbit_coupling_included": true, "bare_ionisation_energy_eV": 5.08, "bare_electron_affinity_eV": 3.53}, "fit": "3 cells of AlSb(110) on 1 of La₂Hf₂O₇(110), with [1-1-2] along [1-10], in 81.5 Å² and 176 atoms; the film is strained by +0.5% and +0.5% in the plane and −0.2% along its normal", "values": {"valence_offset_eV": 2.96, "conduction_offset_eV": -1.39, "work_of_separation_J_per_m2": 0.81, "shortest_distance_across_A": 1.76, "interface_dipole_eV": 1.38, "alignment": "straddling (type I), with the lower conduction edge in AlSb and the higher valence edge in AlSb"}, "standard_errors": {}, "definitions": {"valence_offset_eV": "The film's valence edge less the substrate's.", "conduction_offset_eV": "The film's conduction edge less the substrate's.", "work_of_separation_J_per_m2": "The energy to part the interface into two relaxed slabs, with the film still strained.", "shortest_distance_across_A": "The shortest distance between an atom of the substrate and one of the film.", "interface_dipole_eV": "How far joining raises the film's levels against the substrate's, from where a common vacuum level puts them."}, "search": ["the learned potential PET-MAD, with D3's dispersion, relaxed 32 placings, and has a work of separation of 0.82 J/m² for this one", "La₂Hf₂O₇ ends, before relaxing and in one cell of its face, in O₂, LaHf at 0.3 Å, O₂ at 0.7 Å, La₂Hf₂O₆ at 2.2 Å (the cut goes through a plane of O₄, and leaves it partly filled, with O₂)", "AlSb ends, before relaxing and in one cell of its face, in AlSb, AlSb at 2.2 Å"], "other_endings": [], "bonding": "shortest distance across 1.76 Å (Al–O, the film's atom first); contacts within 1.17 times their covalent radii and 0.7 Å of both atoms' shortest: Al–O 2.5 per nm² at 1.76–1.81 Å, Sb–Hf 1.2 per nm² at 3.05 Å, Sb–La 3.7 per nm² at 3.42–3.67 Å", "structure": {"cell_A": [[7.592, 0.0, 0.0], [0.0, 10.736, 0.0], [0.0, 0.0, 56.0]], "symbols": "O O La Hf O O La La Hf Hf O O O O O O O O O O La La Hf Hf O O O O La La Hf Hf O O O O O O O O O O La La Hf Hf O O O O La La Hf Hf O O O O O O O O O O La La Hf Hf O O O O La La Hf Hf O O O O O O O O O O La La Hf Hf O O O O La La Hf Hf O O O O O O O O La Hf O O Al Sb Al Sb Al Sb Al Sb Al Sb Al Sb Al Sb Al Sb Al Sb Al Sb Al Sb Al Sb Al Sb Al Sb Al Sb Al Sb Al Sb Al Sb Al Sb Al Sb Al Sb Al Sb Al Sb Al Sb Al Sb Al Sb Al Sb Al Sb Al Sb Al Sb Al Sb Al Sb Al Sb", "substrate_atoms": 110, "positions_from_the_learned_potential_A": [[5.9, 8.11, 6.53], [1.69, 8.11, 6.53], [3.79, 9.57, 6.74], [7.59, 9.23, 6.87], [1.48, 0.01, 7.09], [6.12, 0.01, 7.09], [1.92, 6.7, 8.5], [5.67, 6.7, 8.5], [1.8, 1.2, 8.69], [5.79, 1.2, 8.69], [3.79, 8.3, 8.55], [0.0, 5.51, 8.64], [0.0, 2.12, 8.62], [3.8, 0.72, 8.37], [0.0, 8.55, 8.68], [3.8, 5.18, 8.61], [1.58, 10.7, 10.19], [2.26, 2.7, 10.05], [5.34, 2.7, 10.05], [6.01, 10.7, 10.19], [7.59, 4.04, 10.35], [3.8, 9.26, 10.6], [7.59, 9.32, 10.58], [3.79, 4.1, 10.38], [6.01, 8.07, 10.86], [5.35, 5.36, 10.88], [2.24, 5.36, 10.88], [1.58, 8.07, 10.87], [5.69, 1.34, 12.4], [1.9, 1.34, 12.4], [5.69, 6.71, 12.4], [1.9, 6.71, 12.4], [7.59, 2.68, 12.4], [3.8, 10.74, 12.4], [3.8, 7.57, 12.4], [0.0, 5.85, 12.4], [3.8, 3.16, 12.4], [0.0, 10.26, 12.4], [5.35, 5.37, 13.96], [6.03, 8.05, 13.96], [1.56, 8.05, 13.96], [2.24, 5.37, 13.96], [3.8, 9.39, 14.3], [0.0, 4.03, 14.3], [3.8, 4.03, 14.3], [0.0, 9.39, 14.3], [2.24, 2.68, 14.64], [1.56, 10.74, 14.64], [6.03, 10.74, 14.64], [5.35, 2.68, 14.64], [1.9, 6.71, 16.2], [5.69, 6.71, 16.2], [1.9, 1.34, 16.2], [5.69, 1.34, 16.2], [3.8, 8.05, 16.2], [0.0, 5.37, 16.2], [0.0, 2.2, 16.2], [3.8, 0.48, 16.2], [0.0, 8.53, 16.2], [3.8, 4.89, 16.2], [1.56, 0.0, 17.75], [2.24, 2.68, 17.75], [5.35, 2.68, 17.75], [6.03, 0.0, 17.75], [0.0, 4.03, 18.09], [3.8, 9.39, 18.09], [0.0, 9.39, 18.09], [3.8, 4.03, 18.09], [6.03, 8.05, 18.43], [5.35, 5.37, 18.43], [2.24, 5.37, 18.43], [1.56, 8.05, 18.43], [5.69, 1.39, 19.92], [1.95, 1.41, 19.98], [5.71, 6.68, 19.98], [1.88, 6.67, 19.98], [7.59, 2.71, 20.02], [3.84, 10.72, 20.01], [3.78, 7.54, 19.98], [7.59, 5.84, 19.97], [3.84, 3.18, 20.02], [7.54, 10.31, 20.0], [5.34, 5.37, 21.53], [6.04, 8.19, 21.34], [1.57, 8.05, 21.53], [2.2, 5.37, 21.55], [3.84, 9.16, 21.8], [7.56, 4.09, 22.02], [3.79, 4.13, 22.02], [0.02, 9.35, 21.83], [2.26, 2.7, 22.23], [1.7, 0.0, 22.05], [6.06, 10.7, 22.48], [5.37, 2.75, 22.4], [1.84, 6.65, 23.83], [5.55, 6.55, 24.33], [1.89, 1.21, 23.59], [5.82, 1.38, 23.78], [3.69, 8.21, 23.9], [7.49, 5.46, 23.78], [0.1, 2.12, 23.84], [3.84, 0.98, 24.25], [7.48, 8.4, 23.67], [3.72, 5.11, 23.81], [1.54, 10.34, 24.76], [6.17, 0.32, 25.68], [3.81, 9.73, 25.71], [7.51, 9.26, 25.44], [5.71, 8.45, 25.74], [0.88, 7.59, 26.04], [1.56, 8.02, 48.68], [3.85, 6.95, 49.47], [4.95, 7.72, 47.16], [4.95, 10.4, 47.03], [1.19, 7.74, 44.88], [3.73, 6.85, 44.92], [4.98, 7.73, 42.72], [4.97, 10.41, 42.72], [1.18, 7.73, 40.55], [3.71, 6.83, 40.55], [4.98, 7.73, 38.38], [4.97, 10.41, 38.38], [1.18, 7.73, 36.2], [3.71, 6.83, 36.2], [4.98, 7.73, 34.03], [4.97, 10.41, 34.03], [1.2, 7.69, 31.86], [3.74, 6.88, 31.83], [4.98, 7.75, 29.6], [5.06, 10.46, 29.49], [1.31, 7.66, 27.75], [3.74, 6.7, 27.5], [4.09, 4.44, 48.68], [6.38, 3.37, 49.47], [7.48, 4.14, 47.16], [7.48, 6.82, 47.03], [3.73, 4.16, 44.88], [6.26, 3.27, 44.92], [7.51, 4.15, 42.72], [7.5, 6.83, 42.72], [3.71, 4.15, 40.55], [6.24, 3.26, 40.55], [7.51, 4.15, 38.38], [7.5, 6.83, 38.38], [3.71, 4.15, 36.2], [6.24, 3.26, 36.2], [7.51, 4.15, 34.03], [7.5, 6.83, 34.03], [3.72, 4.19, 31.89], [6.23, 3.23, 31.83], [7.42, 4.12, 29.58], [7.45, 6.77, 29.75], [4.09, 4.23, 28.17], [6.4, 3.55, 27.17], [6.62, 0.86, 48.68], [1.32, 10.53, 49.47], [2.42, 0.56, 47.16], [2.42, 3.24, 47.03], [6.26, 0.58, 44.88], [1.2, 10.43, 44.92], [2.45, 0.57, 42.72], [2.44, 3.26, 42.72], [6.24, 0.57, 40.55], [1.17, 10.41, 40.55], [2.45, 0.57, 38.38], [2.44, 3.26, 38.38], [6.24, 0.57, 36.2], [1.17, 10.41, 36.2], [2.45, 0.57, 34.03], [2.44, 3.26, 34.03], [6.22, 0.55, 31.79], [1.15, 10.36, 31.96], [2.56, 0.55, 29.93], [2.36, 3.19, 29.81], [6.53, 0.92, 27.36], [1.24, 10.39, 27.93]], "relaxed_positions_A": [[5.9, 8.11, 6.53], [1.69, 8.11, 6.53], [3.79, 9.57, 6.74], [7.59, 9.23, 6.87], [1.48, 0.01, 7.09], [6.12, 0.01, 7.09], [1.92, 6.7, 8.5], [5.67, 6.7, 8.5], [1.8, 1.2, 8.69], [5.79, 1.2, 8.69], [3.79, 8.3, 8.55], [0.0, 5.51, 8.64], [0.0, 2.12, 8.62], [3.8, 0.72, 8.37], [0.0, 8.55, 8.68], [3.8, 5.18, 8.61], [1.58, 10.7, 10.19], [2.26, 2.7, 10.05], [5.34, 2.7, 10.05], [6.01, 10.7, 10.19], [7.59, 4.04, 10.35], [3.8, 9.26, 10.6], [7.59, 9.32, 10.58], [3.79, 4.1, 10.38], [6.01, 8.07, 10.86], [5.35, 5.36, 10.88], [2.24, 5.36, 10.88], [1.58, 8.07, 10.87], [5.69, 1.34, 12.4], [1.9, 1.34, 12.4], [5.69, 6.71, 12.4], [1.9, 6.71, 12.4], [7.59, 2.68, 12.4], [3.8, 10.74, 12.4], [3.8, 7.57, 12.4], [0.0, 5.85, 12.4], [3.8, 3.16, 12.4], [0.0, 10.26, 12.4], [5.35, 5.37, 13.96], [6.03, 8.05, 13.96], [1.56, 8.05, 13.96], [2.24, 5.37, 13.96], [3.8, 9.39, 14.3], [0.0, 4.03, 14.3], [3.8, 4.03, 14.3], [0.0, 9.39, 14.3], [2.24, 2.68, 14.64], [1.56, 10.74, 14.64], [6.03, 10.74, 14.64], [5.35, 2.68, 14.64], [1.9, 6.71, 16.2], [5.69, 6.71, 16.2], [1.9, 1.34, 16.2], [5.69, 1.34, 16.2], [3.8, 8.05, 16.2], [0.0, 5.37, 16.2], [0.0, 2.2, 16.2], [3.8, 0.48, 16.2], [0.0, 8.53, 16.2], [3.8, 4.89, 16.2], [1.56, 0.0, 17.75], [2.24, 2.68, 17.75], [5.35, 2.68, 17.75], [6.03, 0.0, 17.75], [0.0, 4.03, 18.09], [3.8, 9.39, 18.09], [0.0, 9.39, 18.09], [3.8, 4.03, 18.09], [6.03, 8.05, 18.43], [5.35, 5.37, 18.43], [2.24, 5.37, 18.43], [1.56, 8.05, 18.43], [5.69, 1.39, 19.94], [1.95, 1.41, 19.98], [5.7, 6.67, 19.99], [1.87, 6.67, 19.98], [7.59, 2.71, 20.03], [3.84, 10.72, 20.01], [3.78, 7.53, 19.99], [7.59, 5.84, 19.97], [3.83, 3.19, 20.02], [7.55, 10.31, 20.0], [5.33, 5.37, 21.53], [6.05, 8.18, 21.35], [1.56, 8.05, 21.54], [2.2, 5.37, 21.55], [3.83, 9.16, 21.8], [7.56, 4.08, 22.03], [3.78, 4.13, 22.03], [0.01, 9.35, 21.82], [2.26, 2.69, 22.23], [1.69, 0.01, 22.05], [6.05, 10.71, 22.45], [5.37, 2.75, 22.4], [1.83, 6.66, 23.83], [5.54, 6.56, 24.32], [1.88, 1.21, 23.6], [5.81, 1.38, 23.77], [3.7, 8.21, 23.9], [7.48, 5.48, 23.77], [0.09, 2.12, 23.84], [3.83, 0.98, 24.23], [7.48, 8.43, 23.67], [3.71, 5.1, 23.82], [1.53, 10.34, 24.76], [6.18, 0.32, 25.68], [3.81, 9.74, 25.71], [7.5, 9.26, 25.45], [5.72, 8.44, 25.76], [0.9, 7.6, 26.04], [1.58, 8.01, 48.71], [3.87, 6.94, 49.5], [4.97, 7.71, 47.19], [4.97, 10.39, 47.06], [1.22, 7.73, 44.91], [3.75, 6.84, 44.94], [5.0, 7.72, 42.75], [4.99, 10.4, 42.75], [1.2, 7.72, 40.58], [3.73, 6.83, 40.58], [5.0, 7.72, 38.4], [4.99, 10.4, 38.4], [1.2, 7.72, 36.23], [3.73, 6.83, 36.23], [5.0, 7.72, 34.05], [4.99, 10.4, 34.05], [1.2, 7.69, 31.89], [3.75, 6.88, 31.85], [5.0, 7.75, 29.63], [5.08, 10.47, 29.49], [1.33, 7.68, 27.75], [3.76, 6.69, 27.52], [4.12, 4.43, 48.71], [6.4, 3.36, 49.5], [7.5, 4.13, 47.19], [7.5, 6.81, 47.06], [3.75, 4.15, 44.91], [6.28, 3.26, 44.94], [7.53, 4.14, 42.75], [7.52, 6.83, 42.75], [3.73, 4.14, 40.58], [6.26, 3.25, 40.58], [7.53, 4.14, 38.4], [7.52, 6.83, 38.4], [3.73, 4.14, 36.23], [6.26, 3.25, 36.23], [7.53, 4.14, 34.05], [7.52, 6.83, 34.05], [3.73, 4.19, 31.91], [6.24, 3.22, 31.85], [7.44, 4.13, 29.63], [7.47, 6.78, 29.76], [4.08, 4.2, 28.14], [6.42, 3.54, 27.19], [6.65, 0.85, 48.71], [1.34, 10.52, 49.5], [2.44, 0.55, 47.19], [2.44, 3.23, 47.06], [6.28, 0.58, 44.91], [1.22, 10.42, 44.94], [2.47, 0.57, 42.75], [2.46, 3.25, 42.75], [6.26, 0.57, 40.58], [1.2, 10.4, 40.58], [2.47, 0.57, 38.4], [2.46, 3.25, 38.4], [6.26, 0.57, 36.23], [1.2, 10.4, 36.23], [2.47, 0.57, 34.05], [2.46, 3.25, 34.05], [6.24, 0.54, 31.82], [1.17, 10.36, 31.99], [2.57, 0.53, 29.97], [2.37, 3.18, 29.82], [6.54, 0.89, 27.37], [1.29, 10.41, 27.92]], "largest_force_eV_per_A": 0.063}, "notes_on_the_results": {"warnings": ["La₂Hf₂O₇'s bare levels, and so the dipole, are those of its partly filled plane, and may be far from a real surface's. So may the line-up, where the crystals hardly bond."]}, "run_times": ["structure search with the learned potential PET-MAD and D3 (176 atoms): 434 s on 16 vCPUs (AMD EPYC).", "r²SCAN+rVV10 potentials and edges of a bulk crystal in our DFT code, 2 runs (2 to 22 atoms): 8 to 9 s each on 16 vCPUs (AMD EPYC).", "HSE06 band edges of a bulk crystal in our DFT code (22 atoms): 20 s on 60 vCPUs (AMD EPYC).", "HSE06 band edges of a bulk crystal in our DFT code (2 atoms): 15 s on 16 vCPUs (AMD EPYC).", "r²SCAN+rVV10 relaxation of a slab in our DFT code, 3 runs (66 to 176 atoms): 20 to 296 s each on 16 vCPUs (AMD EPYC).", "r²SCAN+rVV10 single point of a slab in our DFT code, 3 runs (66 to 176 atoms): 20 to 240 s each on 16 vCPUs (AMD EPYC)."]}